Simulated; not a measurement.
{"material": "P4₂/mnm MoO₂(100) on I-42m NiSi₃P₄(102)", "family": "metals on semiconductors and insulators", "design": {"substrate": "NiSi3P4", "film": "MoO2 P4_2/mnm", "fit": 1}, "method": "One abrupt interface between two stoichiometric slabs in vacuum, at 0 K, with the film strained to the substrate. Indices are on the axes of each space group's standard setting. Each crystal was relaxed beforehand in r²SCAN+rVV10 in VASP. The learned potential PET-MAD ranked its faces and endings, and with D3 chose the arrangement, and but for magnetic metals and some other magnets set the film's thinning and inner displacements and each slab's far face, which DFT holds as they are. r²SCAN+rVV10 in our DFT code (PAW, 480 eV, dipole correction) relaxed up to 6 Å on each side of the interface, and the same atoms of each slab alone, for up to three pairs of endings. The values are those of the pair with the highest work of separation less the cost of its two cuts, which is the potential's less what the bare slabs gain in DFT. Band edges are those of the unstrained bulk crystals in HSE06, plus any spin–orbit shift from r²SCAN in VASP, lined up by the atoms' potentials in each slab's middle, and followed to the interface along any field there.", "check_against_measurements": {"summary": "The barriers were compared with published measurements on 249 pairs, whatever face was measured and with a pair's two barriers related by its measured gap, and were 0.45 eV off for electrons and 0.53 for holes (root mean square), with the largest misses on wide gaps. Their differences between two substrates under one metal beat predicting none, though for electrons only narrowly without the gaps of over 5 eV, but those between two metals on one substrate didn't: they were 0.44 eV off against 0.38, though 70% of those measured at 0.2 eV or more had the right sign. The works were compared with those of 62 pairs, mostly from liquid drops on ceramics or glass and then raised by 28% (the median by which the solid metals' calculated surface energies exceed their liquids' measured surface tensions), and were 0.76 J/m² too high on average, most of all on nitrides, SiC and diamond, and their differences were worse than predicting none (1.04 against 0.54 J/m²). The dipole is unchecked. Where two metals' barriers were calculated to differ by 0.65 eV or more, the measured difference was typically a third of that, so a ranking of metals is the calculation's, and may not hold in real contacts. The 25 electron barriers that were calculated at 0.6 eV or less, with 1.5 eV or more for holes, were 0.5 eV too low on average. About a fifth of the library was added after this comparison: most of its magnets, ordered alloys and semimetals, every crystal of over 24 atoms, and those with Pr, Nd or a noble gas. Eleven electron barriers with those metals, seven of them Cr's, were then 0.77 eV off, or 0.43 without Cr on BN, which was 2.2 eV too low. Three more were stopped unfinished.", "properties": {"electron barrier": {"bar": "missed, with an error in a change of substrate of 0.63 eV, against a bar of 0.40 and 1.31 for predicting no change", "least_change_taken_as_resolved": "0.65 eV"}, "hole barrier": {"bar": "missed, with an error in a change of substrate of 0.80 eV, against a bar of 0.40 and 1.71 for predicting no change", "least_change_taken_as_resolved": "0.8 eV"}}, "failed": {"a barrier's change between two metals on one substrate": "an error of 0.44 eV, against a bar of 0.40 and 0.38 for predicting no change", "work of separation": "an error in a change of 1.04 J/m², against a bar of 0.45 and 0.54 for predicting no change"}}, "known_limit": "Against measurements of liquid metals on crystals with a gap, this method's works of separation did worse than predicting no change. They are those of ideal, clean faces, and can be many times the measured ones, above all on diamond, SiC and nitrides. Our DFT code often warns that a k-mesh, which is shifted off Γ, lacks the crystal's symmetry. For 107 bulk crystals with that warning, the HSE06 gaps were within 0.1 eV of VASP's. Its effect on the slabs is untested.", "warnings": ["MoO₂ is taken to have no magnetic order, and so has no spin here, whether or not r²SCAN would give it a moment.", "Nothing tests how far the two crystals would react in time, or whether this interface could be grown. Other faces, endings or oxygen contents can give very different values."], "caution": "Some of these results are doubtful; see the notes after them.", "substrate": {"formula": "NiSi3P4", "space_group": "I-42m", "lattice_lengths_A": [5.155, 5.155, 10.338], "face": "(102)", "cells_in_the_ending": 1, "outer_planes_before_relaxing": "NiSi₃P₄, NiSi₃P₄ at 1.9 Å", "on_the_relaxed_bare_face": "each element's outermost atom lies at a depth of 0.0 Å for P, 1.3 Å for Si and 1.3 Å for Ni", "hse06_gap_eV": 0.91, "r2scan_rvv10_gap_without_spin_orbit_coupling_eV": 0.42, "spin_orbit_coupling_included": false, "bare_ionisation_energy_eV": 5.5, "bare_electron_affinity_eV": 4.59}, "film": {"formula": "MoO2", "space_group": "P4_2/mnm", "lattice_lengths_A": [4.912, 4.912, 2.706], "face": "(100)", "cells_in_the_ending": 1, "outer_planes_before_relaxing": "O, Mo at 1.1 Å, O at 2.1 Å, O at 2.5 Å", "on_the_relaxed_bare_face": "each element's outermost atom lies at a depth of 0.0 Å for O and 1.3 Å for Mo", "note": "The lattice lengths are the unstrained crystal's, and the bare levels the strained film's.", "bare_work_function_eV": 6.36}, "fit": "6 cells of MoO₂(100) on 1 of NiSi₃P₄(102), with [001] along [010], in 75.3 Å² and 194 atoms; the film is strained by −0.9% and −4.7% in the plane and +2.2% along its normal", "values": {"electron_barrier_eV": 0.55, "hole_barrier_eV": 0.37, "work_of_separation_J_per_m2": 1.14, "shortest_distance_across_A": 1.64, "interface_dipole_eV": 1.22}, "standard_errors": {"electron_barrier_eV": 0.2, "hole_barrier_eV": 0.2, "interface_dipole_eV": 0.2}, "definitions": {"electron_barrier_eV": "The substrate's conduction edge less the Fermi level.", "hole_barrier_eV": "The Fermi level less the substrate's valence edge.", "work_of_separation_J_per_m2": "The energy to part the interface into two relaxed slabs, with the film still strained.", "shortest_distance_across_A": "The shortest distance between an atom of the substrate and one of the film.", "interface_dipole_eV": "How far joining raises the film's levels against the substrate's, from where a common vacuum level puts them.", "standard_errors": "Rough allowances for tied endings, a field in a slab, charge in r²SCAN's bands or a semimetal's gap on the k-mesh. They aren't statistical, and leave out the method's own error."}, "search": ["the learned potential PET-MAD, with D3's dispersion, relaxed 32 placings, and has a work of separation of 0.84 J/m² for this one", "NiSi₃P₄ ends, before relaxing and in one cell of its face, in NiSi₃P₄, NiSi₃P₄ at 1.9 Å", "MoO₂ ends, before relaxing and in one cell of its face, in O, Mo at 1.1 Å, O at 2.1 Å, O at 2.5 Å"], "other_endings": [], "bonding": "shortest distance across 1.64 Å (O–P, the film's atom first); contacts within 1.17 times their covalent radii and 0.7 Å of both atoms' shortest: O–P 2.7 per nm² at 1.64–1.67 Å, O–Si 4.0 per nm² at 1.67–1.75 Å, O–Ni 1.3 per nm² at 2.04 Å, Mo–Ni 1.3 per nm² at 2.50 Å, Mo–P 4.0 per nm² at 2.77–2.93 Å, Mo–Si 1.3 per nm² at 2.89 Å", "structure": {"cell_A": [[5.155, 0.0, 0.0], [0.0, 14.6, 0.0], [0.0, 0.0, 50.4]], "symbols": "P P Ni Si Si Si P P P P Ni Si Si Si P P P P Ni Si Si Si P P P P Ni Si Si Si P P P P Ni Si Si Si P P P P Ni Si Si Si P P P P Ni Si Si Si P P P P Ni Si Si Si P P P P Ni Si Si Si P P P P Ni Si Si Si P P P P Ni Si Si Si P P P P Ni Si Si Si P P P P Ni Si Si Si P P O Mo O O Mo O O Mo O O Mo O O Mo O O Mo O O Mo O O Mo O O Mo O O Mo O O Mo O O Mo O O Mo O O Mo O O Mo O O Mo O O Mo O O Mo O O Mo O O Mo O O Mo O O Mo O O Mo O O Mo O O Mo O O Mo O O Mo O O Mo O O Mo O O Mo O", "substrate_atoms": 104, "positions_from_the_learned_potential_A": [[1.27, 12.86, 7.75], [1.35, 5.44, 7.58], [0.56, 7.34, 8.3], [0.57, 0.31, 8.39], [0.4, 11.06, 8.86], [0.59, 3.49, 8.31], [1.14, 9.34, 7.67], [1.19, 1.85, 7.0], [3.93, 7.31, 9.46], [3.77, 0.26, 9.52], [2.15, 1.86, 9.3], [2.4, 9.0, 9.43], [2.52, 5.51, 9.42], [2.58, 12.91, 9.55], [3.75, 3.54, 9.49], [3.58, 10.94, 9.76], [1.27, 1.91, 11.32], [1.24, 9.18, 11.38], [0.06, 11.02, 11.23], [5.08, 3.7, 11.32], [5.07, 0.11, 11.36], [0.01, 7.29, 11.35], [1.22, 12.85, 11.39], [1.34, 5.46, 11.43], [3.91, 11.01, 13.11], [3.82, 3.77, 13.17], [2.58, 5.52, 13.18], [2.58, 12.82, 13.18], [2.58, 9.17, 13.18], [2.58, 1.87, 13.18], [3.82, 7.27, 13.2], [3.91, 0.03, 13.26], [1.33, 5.53, 14.93], [1.25, 12.89, 14.99], [0.0, 0.04, 15.01], [5.15, 7.34, 15.01], [5.15, 3.69, 15.01], [5.15, 10.99, 15.01], [1.25, 1.79, 15.02], [1.33, 9.15, 15.09], [3.91, 0.05, 16.76], [3.82, 7.41, 16.82], [2.58, 9.16, 16.83], [2.58, 1.86, 16.83], [2.58, 12.81, 16.83], [2.58, 5.51, 16.83], [3.82, 10.91, 16.85], [3.91, 3.67, 16.91], [1.33, 9.17, 18.58], [1.25, 1.93, 18.64], [0.0, 3.68, 18.66], [0.0, 10.98, 18.66], [0.0, 7.33, 18.66], [0.0, 0.03, 18.66], [1.25, 5.43, 18.67], [1.33, 12.79, 18.74], [3.91, 3.69, 20.41], [3.82, 11.05, 20.47], [2.58, 12.8, 20.48], [2.58, 5.5, 20.48], [2.58, 1.85, 20.48], [2.58, 9.15, 20.48], [3.82, 14.55, 20.5], [3.91, 7.31, 20.56], [1.33, 12.81, 22.23], [1.25, 5.57, 22.29], [0.0, 7.32, 22.31], [5.15, 0.02, 22.31], [5.15, 10.97, 22.31], [0.0, 3.67, 22.31], [1.25, 9.07, 22.32], [1.33, 1.83, 22.39], [3.91, 7.33, 24.06], [3.82, 0.09, 24.12], [2.58, 1.84, 24.13], [2.58, 9.14, 24.13], [2.58, 5.49, 24.13], [2.58, 12.79, 24.13], [3.82, 3.59, 24.15], [3.91, 10.95, 24.21], [1.33, 1.85, 25.89], [1.26, 9.19, 25.94], [0.08, 10.98, 25.87], [0.01, 3.68, 25.92], [0.01, 0.01, 25.95], [5.13, 7.3, 25.99], [1.29, 12.73, 26.0], [1.35, 5.5, 26.06], [4.01, 10.94, 27.63], [3.65, 3.78, 27.57], [2.52, 5.58, 27.86], [2.63, 12.72, 27.85], [2.74, 9.07, 27.66], [2.51, 1.83, 27.84], [3.99, 7.23, 27.92], [3.89, 0.02, 27.81], [1.33, 5.34, 29.75], [1.08, 12.73, 29.55], [0.07, 0.03, 29.52], [0.34, 7.36, 30.0], [5.01, 3.74, 29.28], [5.04, 10.78, 29.67], [1.07, 1.88, 29.67], [1.55, 9.29, 29.53], [3.99, 4.36, 43.4], [2.7, 4.19, 42.01], [3.99, 7.87, 41.12], [2.7, 5.52, 40.73], [3.99, 6.58, 39.54], [2.7, 7.67, 38.48], [3.99, 5.23, 38.19], [2.7, 4.17, 37.05], [3.99, 7.9, 36.0], [2.69, 5.52, 35.55], [4.06, 6.62, 34.54], [2.7, 7.7, 33.52], [4.01, 5.33, 32.83], [2.58, 4.18, 31.97], [4.08, 7.75, 30.84], [3.99, 9.23, 43.4], [2.7, 9.05, 42.01], [3.99, 12.73, 41.12], [2.7, 10.39, 40.73], [3.99, 11.45, 39.54], [2.7, 12.54, 38.48], [3.99, 10.1, 38.19], [2.7, 9.04, 37.05], [4.01, 12.8, 35.97], [2.69, 10.4, 35.58], [4.07, 11.47, 34.56], [2.69, 12.55, 33.55], [3.87, 10.2, 33.06], [2.7, 8.93, 32.0], [3.86, 13.84, 30.73], [3.99, 14.09, 43.4], [2.7, 13.92, 42.01], [3.99, 3.0, 41.12], [2.7, 0.65, 40.73], [3.99, 1.72, 39.54], [2.7, 2.81, 38.48], [3.99, 0.37, 38.19], [2.7, 13.91, 37.05], [3.98, 3.07, 35.99], [2.73, 0.62, 35.64], [3.92, 1.78, 34.57], [2.74, 2.94, 33.44], [4.05, 0.49, 33.0], [2.68, 13.85, 32.23], [4.05, 3.59, 30.64], [1.41, 4.36, 43.4], [0.12, 4.19, 42.01], [1.41, 7.87, 41.12], [0.13, 5.52, 40.73], [1.41, 6.58, 39.54], [0.13, 7.67, 38.48], [1.41, 5.23, 38.19], [0.13, 4.17, 37.05], [1.41, 7.93, 35.99], [0.11, 5.46, 35.61], [1.3, 6.65, 34.56], [0.05, 7.87, 33.56], [1.41, 5.3, 33.08], [0.25, 4.08, 32.13], [1.27, 7.57, 31.42], [1.41, 9.23, 43.4], [0.12, 9.05, 42.01], [1.41, 12.73, 41.12], [0.13, 10.39, 40.73], [1.41, 11.45, 39.54], [0.13, 12.54, 38.48], [1.41, 10.1, 38.19], [0.13, 9.04, 37.05], [1.39, 12.79, 35.95], [0.11, 10.32, 35.62], [1.3, 11.43, 34.53], [0.12, 12.59, 33.38], [1.37, 10.13, 32.93], [5.09, 9.08, 32.05], [1.61, 12.51, 31.07], [1.41, 14.09, 43.4], [0.12, 13.92, 42.01], [1.41, 3.0, 41.12], [0.13, 0.65, 40.73], [1.41, 1.72, 39.54], [0.13, 2.81, 38.48], [1.41, 0.37, 38.19], [0.13, 13.91, 37.05], [1.44, 3.07, 36.0], [0.14, 0.69, 35.58], [1.54, 1.8, 34.59], [0.16, 2.85, 33.54], [1.48, 0.49, 33.06], [0.26, 13.97, 32.05], [1.52, 2.58, 31.1]], "relaxed_positions_A": [[1.27, 12.86, 7.75], [1.35, 5.44, 7.58], [0.56, 7.34, 8.3], [0.57, 0.31, 8.39], [0.4, 11.06, 8.86], [0.59, 3.49, 8.31], [1.14, 9.34, 7.67], [1.19, 1.85, 7.0], [3.93, 7.31, 9.46], [3.77, 0.26, 9.52], [2.15, 1.86, 9.3], [2.4, 9.0, 9.43], [2.52, 5.51, 9.42], [2.58, 12.91, 9.55], [3.75, 3.54, 9.49], [3.58, 10.94, 9.76], [1.27, 1.91, 11.32], [1.24, 9.18, 11.38], [0.06, 11.02, 11.23], [5.08, 3.7, 11.32], [5.07, 0.11, 11.36], [0.01, 7.29, 11.35], [1.22, 12.85, 11.39], [1.34, 5.46, 11.43], [3.91, 11.01, 13.11], [3.82, 3.77, 13.17], [2.58, 5.52, 13.18], [2.58, 12.82, 13.18], [2.58, 9.17, 13.18], [2.58, 1.87, 13.18], [3.82, 7.27, 13.2], [3.91, 0.03, 13.26], [1.33, 5.53, 14.93], [1.25, 12.89, 14.99], [0.0, 0.04, 15.01], [5.15, 7.34, 15.01], [5.15, 3.69, 15.01], [5.15, 10.99, 15.01], [1.25, 1.79, 15.02], [1.33, 9.15, 15.09], [3.91, 0.05, 16.76], [3.82, 7.41, 16.82], [2.58, 9.16, 16.83], [2.58, 1.86, 16.83], [2.58, 12.81, 16.83], [2.58, 5.51, 16.83], [3.82, 10.91, 16.85], [3.91, 3.67, 16.91], [1.33, 9.17, 18.58], [1.25, 1.93, 18.64], [0.0, 3.68, 18.66], [0.0, 10.98, 18.66], [0.0, 7.33, 18.66], [0.0, 0.03, 18.66], [1.25, 5.43, 18.67], [1.33, 12.79, 18.74], [3.91, 3.69, 20.41], [3.82, 11.05, 20.47], [2.58, 12.8, 20.48], [2.58, 5.5, 20.48], [2.58, 1.85, 20.48], [2.58, 9.15, 20.48], [3.82, 14.55, 20.5], [3.91, 7.31, 20.56], [1.33, 12.81, 22.23], [1.25, 5.57, 22.29], [0.0, 7.32, 22.31], [5.15, 0.02, 22.31], [5.15, 10.97, 22.31], [0.0, 3.67, 22.31], [1.25, 9.07, 22.32], [1.33, 1.83, 22.39], [3.91, 7.33, 24.06], [3.82, 0.09, 24.12], [2.58, 1.84, 24.13], [2.58, 9.14, 24.13], [2.58, 5.49, 24.13], [2.58, 12.79, 24.13], [3.82, 3.59, 24.15], [3.91, 10.95, 24.21], [1.32, 1.83, 25.9], [1.26, 9.18, 25.93], [0.07, 10.98, 25.89], [-0.0, 3.67, 25.94], [0.0, -0.01, 25.96], [5.14, 7.29, 26.0], [1.3, 12.72, 26.02], [1.34, 5.48, 26.06], [4.01, 10.93, 27.66], [3.63, 3.77, 27.59], [2.53, 5.57, 27.84], [2.63, 12.7, 27.88], [2.76, 9.07, 27.64], [2.5, 1.82, 27.86], [4.0, 7.21, 27.93], [3.9, 0.0, 27.86], [1.3, 5.35, 29.71], [1.07, 12.7, 29.57], [0.07, 0.02, 29.59], [0.3, 7.37, 29.96], [4.97, 3.72, 29.3], [5.03, 10.74, 29.71], [1.05, 1.89, 29.7], [1.55, 9.26, 29.48], [3.97, 4.38, 43.39], [2.68, 4.2, 42.01], [3.97, 7.88, 41.11], [2.68, 5.54, 40.73], [3.97, 6.6, 39.53], [2.68, 7.69, 38.47], [3.97, 5.25, 38.19], [2.68, 4.19, 37.05], [3.97, 7.92, 36.0], [2.67, 5.54, 35.57], [4.03, 6.62, 34.54], [2.67, 7.73, 33.52], [4.0, 5.34, 32.91], [2.55, 4.21, 32.0], [4.03, 7.78, 30.82], [3.97, 9.24, 43.39], [2.68, 9.07, 42.01], [3.97, 12.75, 41.11], [2.68, 10.4, 40.73], [3.97, 11.47, 39.53], [2.68, 12.56, 38.47], [3.97, 10.12, 38.19], [2.68, 9.06, 37.05], [3.99, 12.82, 35.98], [2.65, 10.41, 35.58], [4.04, 11.5, 34.55], [2.64, 12.57, 33.58], [3.82, 10.26, 33.03], [2.63, 8.96, 32.01], [3.85, 13.67, 30.75], [3.97, 14.11, 43.39], [2.68, 13.94, 42.01], [3.97, 3.02, 41.11], [2.68, 0.67, 40.73], [3.97, 1.73, 39.53], [2.68, 2.82, 38.47], [3.97, 0.38, 38.19], [2.68, 13.92, 37.05], [3.97, 3.08, 35.99], [2.73, 0.63, 35.64], [3.93, 1.78, 34.56], [2.77, 2.96, 33.45], [4.07, 0.5, 32.98], [2.7, 13.84, 32.23], [4.04, 3.56, 30.68], [1.39, 4.38, 43.39], [0.1, 4.2, 42.01], [1.39, 7.88, 41.11], [0.11, 5.54, 40.73], [1.39, 6.6, 39.53], [0.1, 7.69, 38.47], [1.39, 5.25, 38.19], [0.1, 4.19, 37.05], [1.38, 7.95, 35.99], [0.09, 5.49, 35.63], [1.27, 6.68, 34.55], [0.02, 7.89, 33.58], [1.39, 5.33, 33.09], [0.23, 4.11, 32.14], [1.2, 7.62, 31.43], [1.39, 9.24, 43.39], [0.1, 9.07, 42.01], [1.39, 12.75, 41.11], [0.11, 10.4, 40.73], [1.39, 11.47, 39.53], [0.1, 12.56, 38.47], [1.39, 10.12, 38.19], [0.1, 9.06, 37.05], [1.36, 12.81, 35.96], [0.07, 10.34, 35.62], [1.25, 11.46, 34.52], [0.08, 12.66, 33.39], [1.29, 10.14, 32.95], [4.98, 9.07, 32.07], [1.56, 12.5, 31.12], [1.39, 14.11, 43.39], [0.1, 13.94, 42.01], [1.39, 3.02, 41.11], [0.11, 0.67, 40.73], [1.39, 1.73, 39.53], [0.1, 2.82, 38.47], [1.39, 0.38, 38.19], [0.1, 13.92, 37.05], [1.42, 3.09, 35.99], [0.15, 0.7, 35.59], [1.54, 1.81, 34.58], [0.16, 2.85, 33.53], [1.52, 0.52, 33.07], [0.34, 14.04, 32.01], [1.5, 2.62, 31.13]], "largest_force_eV_per_A": 0.04}, "notes_on_the_results": {"warnings": ["Alone, the slab of NiSi₃P₄ has states deep in its gap, as a face that isn't fully reconstructed does. Its bare levels, the dipole and the work may therefore be far from a real surface's, and so may the line-up where the crystals hardly bond.", "The Fermi level has reached r²SCAN's own valence band, whose carriers hold it back, so the barriers are less sure. The edges are read just behind the relaxed atoms."]}, "run_times": ["structure search with the learned potential PET-MAD and D3 (194 atoms): 411 s on 16 vCPUs (Intel Xeon).", "r²SCAN+rVV10 potentials and edges of a bulk crystal in our DFT code (8 atoms): 7 s on 16 vCPUs (Intel Xeon).", "HSE06 band edges of a bulk crystal in our DFT code (8 atoms): 8 s on 16 vCPUs (AMD EPYC).", "r²SCAN+rVV10 relaxation of a slab in our DFT code, 3 runs (90 to 194 atoms): 176 to 1,458 s each on 16 vCPUs (AMD EPYC, Intel Xeon).", "r²SCAN+rVV10 single point of a slab in our DFT code, 3 runs (90 to 194 atoms): 71 to 451 s each on 16 vCPUs (AMD EPYC, Intel Xeon)."]}